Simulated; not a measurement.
{"series": "Diffusion of Li along the Σ5 (310)[001] symmetric tilt boundary of metals", "what_changes": "the host", "about": "These values are gathered from the members' own records, and the series may have further members that aren't given here. A pair of members is compared in the methods that have both. The methods disagree on it if two put it in opposite orders, each by more than any stated margin, and it's otherwise too close to tell if one is within that margin. Signs are counted likewise. A percentage is null where the mean size is within the margin. Agreement between methods doesn't show that they're right.", "quantities": [{"quantity": "activation energy in the easiest direction, in eV", "methods_and_checks": ["r²SCAN forms and saddles in the DFT code, from a learned potential's search, with the other methods as single points on those structures, scaled to their own lattices. They're at 0 K, with one defect in a small periodic cell. Each activation energy counts from the lowest state in its own cell, so a boundary that binds the mover can have a higher one than the crystal and still carry more. H, B, C, N and O were made to travel only as interstitials. This sort missed its lab check, of activation energies in metals. Differences between guests in one metal were off by 0.41 eV, or 148% of their measured size. Differences between metals' self-diffusion were off by 0.50 eV, or 54% of their measured size. Most guests' measurements are of the triple product, which includes segregation, and were compared with the route's top over the guest in the perfect crystal. The median of three of our higher-energy boundaries stood for a polycrystal. Each was taken in its easiest direction, though a real polycrystal needs the harder ones too."], "members": [{"member": "Cu (fcc)", "r²SCAN": 1.0, "PBEsol": 0.94, "RPBE": 0.89}, {"member": "Mo (bcc)", "note": "For Li as an interstitial, or on a site beside an interstitial Mo atom, at the boundary: at its highest point in either direction the two sides have sheared by 0.4 Å, which one defect couldn't do to a wide boundary, so that barrier may depend on the cell's width.", "r²SCAN": 1.92, "PBEsol": 1.75, "RPBE": 1.78}, {"member": "Rh (fcc)", "note": "For Li as an interstitial, or on a site beside an interstitial Rh atom, at the boundary: its highest hop along [001] moves 6 atoms at once, by 10.3 Å in all, in a cell only 9.7 Å wide, so its barrier may depend on that width.", "r²SCAN": 1.48, "PBEsol": 1.56, "RPBE": 1.39}, {"member": "Ir (fcc)", "r²SCAN": 2.26, "PBEsol": 2.29, "RPBE": 2.12}], "agreement": {"margin": 0.05, "all methods": {"on_each_member's_sign": {"agree": 4, "disagree": 0}, "on_each_pair's_order": {"agree": 6, "disagree": 0}}, "PBEsol against r²SCAN": {"on_each_member's_sign": {"agree": 4, "disagree": 0}, "on_each_pair's_order": {"agree": 6, "disagree": 0}, "mean_difference": -0.03, "mean_absolute_difference_as_percent_of_the_mean_size": 5.1, "mean_absolute_difference_in_changes_between_members_as_percent_of_their_mean_size": 19.9}, "RPBE against r²SCAN": {"on_each_member's_sign": {"agree": 4, "disagree": 0}, "on_each_pair's_order": {"agree": 6, "disagree": 0}, "mean_difference": -0.12, "mean_absolute_difference_as_percent_of_the_mean_size": 7.2, "mean_absolute_difference_in_changes_between_members_as_percent_of_their_mean_size": 4.3}}}, {"quantity": "segregation energy of the lowest state, in eV (negative where it's bound)", "methods_and_checks": ["r²SCAN forms and saddles in the DFT code, from a learned potential's search, with the other methods as single points on those structures, scaled to their own lattices. They're at 0 K, with one defect in a small periodic cell. Each activation energy counts from the lowest state in its own cell, so a boundary that binds the mover can have a higher one than the crystal and still carry more. H, B, C, N and O were made to travel only as interstitials. This sort missed its lab check, of activation energies in metals. Differences between guests in one metal were off by 0.41 eV, or 148% of their measured size. Differences between metals' self-diffusion were off by 0.50 eV, or 54% of their measured size. Most guests' measurements are of the triple product, which includes segregation, and were compared with the route's top over the guest in the perfect crystal. The median of three of our higher-energy boundaries stood for a polycrystal. Each was taken in its easiest direction, though a real polycrystal needs the harder ones too."], "members": [{"member": "Cu (fcc)", "r²SCAN": -0.47, "PBEsol": -0.44, "RPBE": -0.4}, {"member": "Mo (bcc)", "note": "For Li as an interstitial, or on a site beside an interstitial Mo atom, at the boundary: at its highest point in either direction the two sides have sheared by 0.4 Å, which one defect couldn't do to a wide boundary, so that barrier may depend on the cell's width.", "r²SCAN": -0.36, "PBEsol": -0.26, "RPBE": -0.26}, {"member": "Rh (fcc)", "note": "For Li as an interstitial, or on a site beside an interstitial Rh atom, at the boundary: its highest hop along [001] moves 6 atoms at once, by 10.3 Å in all, in a cell only 9.7 Å wide, so its barrier may depend on that width.", "r²SCAN": -0.3, "PBEsol": -0.34, "RPBE": -0.32}, {"member": "Ir (fcc)", "r²SCAN": -0.29, "PBEsol": -0.31, "RPBE": -0.33}], "agreement": {"margin": 0.05, "all methods": {"on_each_member's_sign": {"agree": 4, "disagree": 0}, "on_each_pair's_order": {"agree": 3, "disagree": 2, "too_close_to_tell": 1}}, "PBEsol against r²SCAN": {"on_each_member's_sign": {"agree": 4, "disagree": 0}, "on_each_pair's_order": {"agree": 3, "disagree": 1, "too_close_to_tell": 2}, "mean_difference": 0.0175, "mean_absolute_difference_as_percent_of_the_mean_size": 13.4, "mean_absolute_difference_in_changes_between_members_as_percent_of_their_mean_size": 78.3}, "RPBE against r²SCAN": {"on_each_member's_sign": {"agree": 4, "disagree": 0}, "on_each_pair's_order": {"agree": 3, "disagree": 2, "too_close_to_tell": 1}, "mean_difference": 0.0275, "mean_absolute_difference_as_percent_of_the_mean_size": 16.2, "mean_absolute_difference_in_changes_between_members_as_percent_of_their_mean_size": 85.0}}}, {"quantity": "activation energy in the easiest direction less the perfect crystal's, in eV", "methods_and_checks": ["r²SCAN forms and saddles in the DFT code, from a learned potential's search, with the other methods as single points on those structures, scaled to their own lattices. They're at 0 K, with one defect in a small periodic cell. Each activation energy counts from the lowest state in its own cell, so a boundary that binds the mover can have a higher one than the crystal and still carry more. H, B, C, N and O were made to travel only as interstitials. This sort missed its lab check, of activation energies in metals. Differences between guests in one metal were off by 0.41 eV, or 148% of their measured size. Differences between metals' self-diffusion were off by 0.50 eV, or 54% of their measured size. Most guests' measurements are of the triple product, which includes segregation, and were compared with the route's top over the guest in the perfect crystal. The median of three of our higher-energy boundaries stood for a polycrystal. Each was taken in its easiest direction, though a real polycrystal needs the harder ones too."], "members": [{"member": "Cu (fcc)", "r²SCAN": -0.88, "PBEsol": -1.06, "RPBE": -0.74}, {"member": "Mo (bcc)", "note": "For Li as an interstitial, or on a site beside an interstitial Mo atom, at the boundary: at its highest point in either direction the two sides have sheared by 0.4 Å, which one defect couldn't do to a wide boundary, so that barrier may depend on the cell's width.", "r²SCAN": -2.49, "PBEsol": -2.51, "RPBE": -2.18}, {"member": "Rh (fcc)", "note": "For Li as an interstitial, or on a site beside an interstitial Rh atom, at the boundary: its highest hop along [001] moves 6 atoms at once, by 10.3 Å in all, in a cell only 9.7 Å wide, so its barrier may depend on that width.", "r²SCAN": -1.99, "PBEsol": -2.22, "RPBE": -1.83}, {"member": "Ir (fcc)", "r²SCAN": -1.87, "PBEsol": -2.15, "RPBE": -1.77}], "agreement": {"margin": 0.05, "all methods": {"on_each_member's_sign": {"agree": 4, "disagree": 0}, "on_each_pair's_order": {"agree": 6, "disagree": 0}}, "PBEsol against r²SCAN": {"on_each_member's_sign": {"agree": 4, "disagree": 0}, "on_each_pair's_order": {"agree": 6, "disagree": 0}, "mean_difference": -0.177, "mean_absolute_difference_as_percent_of_the_mean_size": 9.8, "mean_absolute_difference_in_changes_between_members_as_percent_of_their_mean_size": 16.8}, "RPBE against r²SCAN": {"on_each_member's_sign": {"agree": 4, "disagree": 0}, "on_each_pair's_order": {"agree": 6, "disagree": 0}, "mean_difference": 0.178, "mean_absolute_difference_as_percent_of_the_mean_size": 9.8, "mean_absolute_difference_in_changes_between_members_as_percent_of_their_mean_size": 13.1}}}, {"quantity": "activation energy of that mover's dilute flux in the easiest direction less the perfect crystal's, in eV (with the segregation energy counted)", "methods_and_checks": ["r²SCAN forms and saddles in the DFT code, from a learned potential's search, with the other methods as single points on those structures, scaled to their own lattices. They're at 0 K, with one defect in a small periodic cell. Each activation energy counts from the lowest state in its own cell, so a boundary that binds the mover can have a higher one than the crystal and still carry more. H, B, C, N and O were made to travel only as interstitials. This sort missed its lab check, of activation energies in metals. Differences between guests in one metal were off by 0.41 eV, or 148% of their measured size. Differences between metals' self-diffusion were off by 0.50 eV, or 54% of their measured size. Most guests' measurements are of the triple product, which includes segregation, and were compared with the route's top over the guest in the perfect crystal. The median of three of our higher-energy boundaries stood for a polycrystal. Each was taken in its easiest direction, though a real polycrystal needs the harder ones too."], "members": [{"member": "Cu (fcc)", "r²SCAN": -1.35, "PBEsol": -1.49, "RPBE": -1.14}, {"member": "Mo (bcc)", "note": "For Li as an interstitial, or on a site beside an interstitial Mo atom, at the boundary: at its highest point in either direction the two sides have sheared by 0.4 Å, which one defect couldn't do to a wide boundary, so that barrier may depend on the cell's width.", "r²SCAN": -2.84, "PBEsol": -2.76, "RPBE": -2.44}, {"member": "Rh (fcc)", "note": "For Li as an interstitial, or on a site beside an interstitial Rh atom, at the boundary: its highest hop along [001] moves 6 atoms at once, by 10.3 Å in all, in a cell only 9.7 Å wide, so its barrier may depend on that width.", "r²SCAN": -2.29, "PBEsol": -2.56, "RPBE": -2.15}, {"member": "Ir (fcc)", "r²SCAN": -2.16, "PBEsol": -2.46, "RPBE": -2.1}], "agreement": {"margin": 0.05, "all methods": {"on_each_member's_sign": {"agree": 4, "disagree": 0}, "on_each_pair's_order": {"agree": 5, "disagree": 0, "too_close_to_tell": 1}}, "PBEsol against r²SCAN": {"on_each_member's_sign": {"agree": 4, "disagree": 0}, "on_each_pair's_order": {"agree": 6, "disagree": 0}, "mean_difference": -0.157, "mean_absolute_difference_as_percent_of_the_mean_size": 9.1, "mean_absolute_difference_in_changes_between_members_as_percent_of_their_mean_size": 27.6}, "RPBE against r²SCAN": {"on_each_member's_sign": {"agree": 4, "disagree": 0}, "on_each_pair's_order": {"agree": 5, "disagree": 0, "too_close_to_tell": 1}, "mean_difference": 0.203, "mean_absolute_difference_as_percent_of_the_mean_size": 9.4, "mean_absolute_difference_in_changes_between_members_as_percent_of_their_mean_size": 23.7}}}]}